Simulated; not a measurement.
{"formula": "HfNi4Si2", "space_group": "P4_2/mnm", "property": "Bader charges", "method": {"name": "r²SCAN, with Bader's analysis of the density", "program": "our DFT code", "known_error": "In our tests on over 100 crystals, our DFT code's and VASP's mean charges of an element differed by 0.01 e in the median, and by about 0.3 e at most, in perchlorates, where our DFT code's match a calculation with all the electrons."}, "notes": ["A Bader charge is not an oxidation state: in a salt it's usually smaller, and in an alloy it also counts how the atoms share the space.", "Our own script averages the atoms' charges, and gives any maximum of the density on a bond between two like atoms of a non-metal or metalloid to those atoms.", "Electrons between the atoms, as in an electride, count as an atom's unless the density has a maximum there.", "The values leave out spin–orbit coupling."], "values": {"mean_charges_e": {"Hf": 1.75, "Ni": -0.4, "Si": -0.07}, "mean_basin_volumes_Å3": {"Hf": 13.1, "Ni": 11.9, "Si": 12.9}}, "structure": {"cell": {"a": 6.895, "c": 3.631}, "sites": [["Hf", "2a", 0, 0, 0], ["Ni", "8i", 0.1594, 0.588, 0], ["Si", "4f", 0.2807, 0.2807, 0]], "relaxed_in": "r²SCAN", "starting_structure": "a guess, made by putting other elements into a structure that a learned potential had relaxed, and scaling its cell"}, "ground_state": {"method": "r²SCAN", "program": "our DFT code", "energy_above_hull_meV_per_atom": 73, "magnetic_order": "none"}, "run_times": {"this_property": ["Our DFT code, r²SCAN single point with Bader charges (14 atoms, 504 k-points): 66 s on 4 vCPUs (Intel Xeon)."]}}